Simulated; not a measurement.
{"series": "The size of Hf on a site of Si in crystals with a gap, at the charge 0", "what_changes": "the host", "about": "These values are gathered from the members' own records, and the series may have further members that aren't given here. A pair of members is compared in the methods that have both. The methods disagree on it if two put it in opposite orders, each by more than any stated margin, and it's otherwise too close to tell if one is within that margin. Signs are counted likewise. A percentage is null where the mean size is within the margin. Agreement between methods doesn't show that they're right.", "quantities": [{"quantity": "the relaxation volume, in Å³", "methods_and_checks": ["Plane-wave PAW DFT, from supercells' stresses, with each method on its own lattice. Against measurements, and as a share of their mean size, HSE06 missed the volumes of 12 dopants in Si, Ge, GaAs and diamond by 20% on average, the pressure shifts of 16 levels in Si, Ge, GaAs and InP by 19%, and the traceless dipoles of 6 defects in Si and diamond by 26%, with every clear sign right. Most of those levels' shifts are largely the band's own. No other host was checked, and so no oxide or nitride."], "members": [{"member": "4H-SiC", "HSE06": 10.1, "DD-r²SCAN": 10.1, "r²SCAN": 10.0}, {"member": "SiGe ordered as zinc blende", "HSE06": 15.7, "DD-r²SCAN": 15.2, "r²SCAN": 15.1}, {"member": "silicon", "HSE06": 15.3, "DD-r²SCAN": 14.9, "r²SCAN": 14.7}, {"member": "α-quartz", "HSE06": 23.5, "DD-r²SCAN": 22.9, "r²SCAN": 21.7}, {"member": "β-Si3N4", "HSE06": 12.2, "DD-r²SCAN": 12.1, "r²SCAN": 12.2}], "agreement": {"margin": 0.7, "all methods": {"on_each_member's_sign": {"agree": 5, "disagree": 0}, "on_each_pair's_order": {"agree": 9, "disagree": 0, "too_close_to_tell": 1}}, "DD-r²SCAN against HSE06": {"on_each_member's_sign": {"agree": 5, "disagree": 0}, "on_each_pair's_order": {"agree": 9, "disagree": 0, "too_close_to_tell": 1}, "mean_difference": -0.32, "mean_absolute_difference_as_percent_of_the_mean_size": 2.1, "mean_absolute_difference_in_changes_between_members_as_percent_of_their_mean_size": 5.3}, "r²SCAN against HSE06": {"on_each_member's_sign": {"agree": 5, "disagree": 0}, "on_each_pair's_order": {"agree": 9, "disagree": 0, "too_close_to_tell": 1}, "mean_difference": -0.62, "mean_absolute_difference_as_percent_of_the_mean_size": 4.0, "mean_absolute_difference_in_changes_between_members_as_percent_of_their_mean_size": 13.5}}}]}